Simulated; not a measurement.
{"series": "Selective deposition: MoOCl₄ [tetrachlorooxomolybdenum] on a layer of each inhibitor on amorphous SiO₂ with 4.1 OH per nm²", "what_changes": "the inhibitor", "about": "These values are gathered from the members' own records, and the series may have further members that aren't given here. A pair of members is compared in the methods that have both. The methods disagree on it if two put it in opposite orders, each by more than any stated margin, and it's otherwise too close to tell if one is within that margin. Signs are counted likewise. A percentage is null where the mean size is within the margin. Agreement between methods doesn't show that they're right.", "quantities": [{"quantity": "the whole precursor's adsorption energy on the full layer, in eV", "methods_and_checks": ["Plane-wave PAW DFT on slabs in the DFT code. Learned potentials proposed the structures, r²SCAN+rVV10 converged them, and any other method is a single point on those. Energies have no zero-point terms. Each member has the fastest of its searched reactions, by transition-state theory at 250 °C and 10 Pa, so the sort can change along the series. A product can fall back until its by-product leaves, or until a further step uses it up, which is assumed to take a second. An H atom that splits off an arriving molecule on a metal is assumed not to return. The layer is one packing in a small periodic cell, on an ideal slab, and a missing molecule repeats in every cell. A real layer has a range of gaps, and boundaries and dirt, and can spread aside to make room. A co-reactant can also change it, as by hydrolysing a silane's remaining ligands. So these numbers don't say whether a real film grows. No barrier in a layer has been checked against a measurement. Forty cases on layers were searched again, from another seed and with twice the effort. In r²SCAN+rVV10, 76 bound states moved by 0.06 eV on average (5% of the binding), and three were lower by 0.2 to 0.9 eV. 126 reactions' tops moved by 0.15 eV (13% of their mean distance from the gas's level): 12 were lower by 0.2 to 1.3 eV, and 14 higher by 0.2 to 1.0. So the fastest rate at 250 °C moved over a hundredfold on 17 of 75 faces. Both searches share their potentials and their rules for sites, and can miss the same path. These are calculated steps on ideal slabs, and no forecast of whether or where a film grows, even where the methods agree. A rule that we built on such steps called 22 of 50 published cases of selective deposition rightly (44%), where always saying “no selectivity” gets 25."], "members": [{"member": "AcOH [acetic acid]", "r²SCAN+rVV10": -1.01, "rev-vdW-DF2": -0.85, "optB88-vdW": -1.11, "HSE06-D3(BJ)": -1.04}, {"member": "BuPO₃H₂ [butylphosphonic acid]", "r²SCAN+rVV10": -0.88, "rev-vdW-DF2": -0.68, "optB88-vdW": -1.02, "HSE06-D3(BJ)": -0.96}, {"member": "EtOH [ethanol]", "r²SCAN+rVV10": -0.65, "rev-vdW-DF2": -0.58, "optB88-vdW": -0.86, "HSE06-D3(BJ)": -0.79}, {"member": "Si(nPr)(OMe)₃ [trimethoxy(propyl)silane]", "r²SCAN+rVV10": -0.53, "rev-vdW-DF2": -0.48, "optB88-vdW": -0.67, "HSE06-D3(BJ)": -0.62}, {"member": "SiMe₂(NMe₂)₂ [bis(dimethylamino)dimethylsilane]", "note": "It's held by a transfer of charge, with no bond, and so this depends on its coverage.", "r²SCAN+rVV10": -0.87, "rev-vdW-DF2": -0.81, "optB88-vdW": -1.06, "HSE06-D3(BJ)": -0.91}, {"member": "SiMe₃(NMe₂) [(dimethylamino)trimethylsilane]", "r²SCAN+rVV10": -0.5, "rev-vdW-DF2": -0.45, "optB88-vdW": -0.68, "HSE06-D3(BJ)": -0.63}], "agreement": {"margin": 0.1, "all methods": {"on_each_member's_sign": {"agree": 6, "disagree": 0}, "on_each_pair's_order": {"agree": 9, "disagree": 0, "too_close_to_tell": 6}}, "rev-vdW-DF2 against r²SCAN+rVV10": {"on_each_member's_sign": {"agree": 6, "disagree": 0}, "on_each_pair's_order": {"agree": 10, "disagree": 0, "too_close_to_tell": 5}, "mean_difference": 0.0983, "mean_absolute_difference_as_percent_of_the_mean_size": 13.3, "mean_absolute_difference_in_changes_between_members_as_percent_of_their_mean_size": 28.5}, "optB88-vdW against r²SCAN+rVV10": {"on_each_member's_sign": {"agree": 6, "disagree": 0}, "on_each_pair's_order": {"agree": 11, "disagree": 0, "too_close_to_tell": 4}, "mean_difference": -0.16, "mean_absolute_difference_as_percent_of_the_mean_size": 21.6, "mean_absolute_difference_in_changes_between_members_as_percent_of_their_mean_size": 19.4}, "HSE06-D3(BJ) against r²SCAN+rVV10": {"on_each_member's_sign": {"agree": 6, "disagree": 0}, "on_each_pair's_order": {"agree": 12, "disagree": 0, "too_close_to_tell": 3}, "mean_difference": -0.085, "mean_absolute_difference_as_percent_of_the_mean_size": 11.5, "mean_absolute_difference_in_changes_between_members_as_percent_of_their_mean_size": 21.7}}}, {"quantity": "the energy of the fastest reaction's top on the full layer, from the reactants, in eV", "methods_and_checks": ["Plane-wave PAW DFT on slabs in the DFT code. Learned potentials proposed the structures, r²SCAN+rVV10 converged them, and any other method is a single point on those. Energies have no zero-point terms. Each member has the fastest of its searched reactions, by transition-state theory at 250 °C and 10 Pa, so the sort can change along the series. A product can fall back until its by-product leaves, or until a further step uses it up, which is assumed to take a second. An H atom that splits off an arriving molecule on a metal is assumed not to return. The layer is one packing in a small periodic cell, on an ideal slab, and a missing molecule repeats in every cell. A real layer has a range of gaps, and boundaries and dirt, and can spread aside to make room. A co-reactant can also change it, as by hydrolysing a silane's remaining ligands. So these numbers don't say whether a real film grows. No barrier in a layer has been checked against a measurement. Forty cases on layers were searched again, from another seed and with twice the effort. In r²SCAN+rVV10, 76 bound states moved by 0.06 eV on average (5% of the binding), and three were lower by 0.2 to 0.9 eV. 126 reactions' tops moved by 0.15 eV (13% of their mean distance from the gas's level): 12 were lower by 0.2 to 1.3 eV, and 14 higher by 0.2 to 1.0. So the fastest rate at 250 °C moved over a hundredfold on 17 of 75 faces. Both searches share their potentials and their rules for sites, and can miss the same path. These are calculated steps on ideal slabs, and no forecast of whether or where a film grows, even where the methods agree. A rule that we built on such steps called 22 of 50 published cases of selective deposition rightly (44%), where always saying “no selectivity” gets 25."], "members": [{"member": "AcOH [acetic acid]", "note": "[C₂H₃O₂]* + MoOCl₄ → Cl* + [C₂H₃O₂]MoOCl₃, where the inhibitor's group is in square brackets.", "r²SCAN+rVV10": 0.74, "rev-vdW-DF2": 0.86, "optB88-vdW": 0.57, "HSE06-D3(BJ)": 0.88}, {"member": "BuPO₃H₂ [butylphosphonic acid]", "note": "[C₄H₉O₃P]H* + MoOCl₄ → [C₄H₉O₃P]MoOCl₃* + HCl, where the inhibitor's group is in square brackets.", "r²SCAN+rVV10": 0.26, "rev-vdW-DF2": 0.36, "optB88-vdW": 0.03, "HSE06-D3(BJ)": 0.21}, {"member": "EtOH [ethanol]", "note": "[C₂H₅O]* + MoOCl₄ → Cl* + [C₂H₅O]MoOCl₃, where the inhibitor's group is in square brackets.", "r²SCAN+rVV10": 0.5, "rev-vdW-DF2": 0.55, "optB88-vdW": 0.3, "HSE06-D3(BJ)": 0.49}, {"member": "Si(nPr)(OMe)₃ [trimethoxy(propyl)silane]", "note": "O–[C₅H₁₃O₂Si]* + MoOCl₄ → O–MoOCl₃* + [C₅H₁₃O₂Si]Cl, where the inhibitor's group is in square brackets.", "r²SCAN+rVV10": 1.44, "rev-vdW-DF2": 1.57, "optB88-vdW": 1.29, "HSE06-D3(BJ)": 1.47}, {"member": "SiMe₂(NMe₂)₂ [bis(dimethylamino)dimethylsilane]", "note": "O–H* + MoOCl₄ → O–MoOCl₃* + HCl.", "r²SCAN+rVV10": 0.28, "rev-vdW-DF2": 0.56, "optB88-vdW": 0.32, "HSE06-D3(BJ)": 0.57}, {"member": "SiMe₃(NMe₂) [(dimethylamino)trimethylsilane]", "note": "O–[C₃H₉Si]* + MoOCl₄ → O–MoCl₄(O[C₃H₉Si])*, where the inhibitor's group is in square brackets.", "r²SCAN+rVV10": 1.44, "rev-vdW-DF2": 1.58, "optB88-vdW": 1.29, "HSE06-D3(BJ)": 1.55}], "agreement": {"margin": 0.1, "all methods": {"on_each_member's_sign": {"agree": 5, "disagree": 0, "too_close_to_tell": 1}, "on_each_pair's_order": {"agree": 12, "disagree": 0, "too_close_to_tell": 3}}, "rev-vdW-DF2 against r²SCAN+rVV10": {"on_each_member's_sign": {"agree": 6, "disagree": 0}, "on_each_pair's_order": {"agree": 12, "disagree": 0, "too_close_to_tell": 3}, "mean_difference": 0.137, "mean_absolute_difference_as_percent_of_the_mean_size": 17.6, "mean_absolute_difference_in_changes_between_members_as_percent_of_their_mean_size": 13.3}, "optB88-vdW against r²SCAN+rVV10": {"on_each_member's_sign": {"agree": 5, "disagree": 0, "too_close_to_tell": 1}, "on_each_pair's_order": {"agree": 12, "disagree": 0, "too_close_to_tell": 3}, "mean_difference": -0.143, "mean_absolute_difference_as_percent_of_the_mean_size": 20.2, "mean_absolute_difference_in_changes_between_members_as_percent_of_their_mean_size": 15.8}, "HSE06-D3(BJ) against r²SCAN+rVV10": {"on_each_member's_sign": {"agree": 6, "disagree": 0}, "on_each_pair's_order": {"agree": 12, "disagree": 0, "too_close_to_tell": 3}, "mean_difference": 0.085, "mean_absolute_difference_as_percent_of_the_mean_size": 13.5, "mean_absolute_difference_in_changes_between_members_as_percent_of_their_mean_size": 23.2}}}, {"quantity": "the whole precursor's adsorption energy on the layer with one molecule missing, in eV", "methods_and_checks": ["Plane-wave PAW DFT on slabs in the DFT code. Learned potentials proposed the structures, r²SCAN+rVV10 converged them, and any other method is a single point on those. Energies have no zero-point terms. Each member has the fastest of its searched reactions, by transition-state theory at 250 °C and 10 Pa, so the sort can change along the series. A product can fall back until its by-product leaves, or until a further step uses it up, which is assumed to take a second. An H atom that splits off an arriving molecule on a metal is assumed not to return. The layer is one packing in a small periodic cell, on an ideal slab, and a missing molecule repeats in every cell. A real layer has a range of gaps, and boundaries and dirt, and can spread aside to make room. A co-reactant can also change it, as by hydrolysing a silane's remaining ligands. So these numbers don't say whether a real film grows. No barrier in a layer has been checked against a measurement. Forty cases on layers were searched again, from another seed and with twice the effort. In r²SCAN+rVV10, 76 bound states moved by 0.06 eV on average (5% of the binding), and three were lower by 0.2 to 0.9 eV. 126 reactions' tops moved by 0.15 eV (13% of their mean distance from the gas's level): 12 were lower by 0.2 to 1.3 eV, and 14 higher by 0.2 to 1.0. So the fastest rate at 250 °C moved over a hundredfold on 17 of 75 faces. Both searches share their potentials and their rules for sites, and can miss the same path. These are calculated steps on ideal slabs, and no forecast of whether or where a film grows, even where the methods agree. A rule that we built on such steps called 22 of 50 published cases of selective deposition rightly (44%), where always saying “no selectivity” gets 25."], "members": [{"member": "AcOH [acetic acid]", "r²SCAN+rVV10": -0.97, "rev-vdW-DF2": -0.8, "optB88-vdW": -1.01, "HSE06-D3(BJ)": -0.98}, {"member": "BuPO₃H₂ [butylphosphonic acid]", "r²SCAN+rVV10": -1.31, "rev-vdW-DF2": -1.22, "optB88-vdW": -1.56, "HSE06-D3(BJ)": -1.48}, {"member": "EtOH [ethanol]", "r²SCAN+rVV10": -1.0, "rev-vdW-DF2": -0.86, "optB88-vdW": -1.08, "HSE06-D3(BJ)": -1.05, "ωB97M-V": -1.05}, {"member": "Si(nPr)(OMe)₃ [trimethoxy(propyl)silane]", "r²SCAN+rVV10": -1.05, "rev-vdW-DF2": -0.87, "optB88-vdW": -1.23, "HSE06-D3(BJ)": -1.09}, {"member": "SiMe₂(NMe₂)₂ [bis(dimethylamino)dimethylsilane]", "note": "It's held by a transfer of charge, with no bond, and so this depends on its coverage.", "r²SCAN+rVV10": -0.78, "rev-vdW-DF2": -0.64, "optB88-vdW": -0.98, "HSE06-D3(BJ)": -0.85}, {"member": "SiMe₃(NMe₂) [(dimethylamino)trimethylsilane]", "r²SCAN+rVV10": -0.63, "rev-vdW-DF2": -0.54, "optB88-vdW": -0.81, "HSE06-D3(BJ)": -0.75}], "agreement": {"margin": 0.1, "all methods": {"on_each_member's_sign": {"agree": 6, "disagree": 0}, "on_each_pair's_order": {"agree": 9, "disagree": 0, "too_close_to_tell": 6}}, "rev-vdW-DF2 against r²SCAN+rVV10": {"on_each_member's_sign": {"agree": 6, "disagree": 0}, "on_each_pair's_order": {"agree": 11, "disagree": 0, "too_close_to_tell": 4}, "mean_difference": 0.135, "mean_absolute_difference_as_percent_of_the_mean_size": 14.1, "mean_absolute_difference_in_changes_between_members_as_percent_of_their_mean_size": 16.3}, "optB88-vdW against r²SCAN+rVV10": {"on_each_member's_sign": {"agree": 6, "disagree": 0}, "on_each_pair's_order": {"agree": 10, "disagree": 0, "too_close_to_tell": 5}, "mean_difference": -0.155, "mean_absolute_difference_as_percent_of_the_mean_size": 16.2, "mean_absolute_difference_in_changes_between_members_as_percent_of_their_mean_size": 33.3}, "HSE06-D3(BJ) against r²SCAN+rVV10": {"on_each_member's_sign": {"agree": 6, "disagree": 0}, "on_each_pair's_order": {"agree": 11, "disagree": 0, "too_close_to_tell": 4}, "mean_difference": -0.0767, "mean_absolute_difference_as_percent_of_the_mean_size": 8.0, "mean_absolute_difference_in_changes_between_members_as_percent_of_their_mean_size": 25.0}}}, {"quantity": "the energy of the fastest reaction's top on the layer with one molecule missing, from the reactants, in eV", "methods_and_checks": ["Plane-wave PAW DFT on slabs in the DFT code. Learned potentials proposed the structures, r²SCAN+rVV10 converged them, and any other method is a single point on those. Energies have no zero-point terms. Each member has the fastest of its searched reactions, by transition-state theory at 250 °C and 10 Pa, so the sort can change along the series. A product can fall back until its by-product leaves, or until a further step uses it up, which is assumed to take a second. An H atom that splits off an arriving molecule on a metal is assumed not to return. The layer is one packing in a small periodic cell, on an ideal slab, and a missing molecule repeats in every cell. A real layer has a range of gaps, and boundaries and dirt, and can spread aside to make room. A co-reactant can also change it, as by hydrolysing a silane's remaining ligands. So these numbers don't say whether a real film grows. No barrier in a layer has been checked against a measurement. Forty cases on layers were searched again, from another seed and with twice the effort. In r²SCAN+rVV10, 76 bound states moved by 0.06 eV on average (5% of the binding), and three were lower by 0.2 to 0.9 eV. 126 reactions' tops moved by 0.15 eV (13% of their mean distance from the gas's level): 12 were lower by 0.2 to 1.3 eV, and 14 higher by 0.2 to 1.0. So the fastest rate at 250 °C moved over a hundredfold on 17 of 75 faces. Both searches share their potentials and their rules for sites, and can miss the same path. These are calculated steps on ideal slabs, and no forecast of whether or where a film grows, even where the methods agree. A rule that we built on such steps called 22 of 50 published cases of selective deposition rightly (44%), where always saying “no selectivity” gets 25."], "members": [{"member": "AcOH [acetic acid]", "note": "O–H* + MoOCl₄ → O–MoOCl₃* + HCl.", "r²SCAN+rVV10": 0.2, "rev-vdW-DF2": 0.3, "optB88-vdW": 0.06, "HSE06-D3(BJ)": 0.16}, {"member": "BuPO₃H₂ [butylphosphonic acid]", "note": "[C₄H₉O₃P]H* + MoOCl₄ → [C₄H₉O₃P]MoOCl₃* + HCl, where the inhibitor's group is in square brackets. Its top is a constrained structure, and no saddle. Its products apart lie higher still.", "r²SCAN+rVV10": -0.04, "rev-vdW-DF2": 0.03, "optB88-vdW": -0.23, "HSE06-D3(BJ)": -0.01}, {"member": "EtOH [ethanol]", "note": "O–H* + MoOCl₄ → O–MoOCl₃* + HCl.", "r²SCAN+rVV10": -0.17, "rev-vdW-DF2": -0.07, "optB88-vdW": -0.23, "HSE06-D3(BJ)": -0.18, "ωB97M-V": -0.04}, {"member": "Si(nPr)(OMe)₃ [trimethoxy(propyl)silane]", "note": "O–H* + MoOCl₄ → O–MoOCl₃* + HCl.", "r²SCAN+rVV10": -0.24, "rev-vdW-DF2": -0.06, "optB88-vdW": -0.37, "HSE06-D3(BJ)": -0.24}, {"member": "SiMe₂(NMe₂)₂ [bis(dimethylamino)dimethylsilane]", "note": "O–H* + MoOCl₄ → O–MoOCl₃* + HCl.", "r²SCAN+rVV10": 0.14, "rev-vdW-DF2": 0.35, "optB88-vdW": 0.09, "HSE06-D3(BJ)": 0.22}, {"member": "SiMe₃(NMe₂) [(dimethylamino)trimethylsilane]", "note": "O–H* + MoOCl₄ → O–MoOCl₃* + HCl.", "r²SCAN+rVV10": 0.31, "rev-vdW-DF2": 0.45, "optB88-vdW": 0.2, "HSE06-D3(BJ)": 0.3}], "agreement": {"margin": 0.1, "all methods": {"on_each_member's_sign": {"agree": 1, "disagree": 0, "too_close_to_tell": 5}, "on_each_pair's_order": {"agree": 10, "disagree": 0, "too_close_to_tell": 5}}, "rev-vdW-DF2 against r²SCAN+rVV10": {"on_each_member's_sign": {"agree": 3, "disagree": 0, "too_close_to_tell": 3}, "on_each_pair's_order": {"agree": 10, "disagree": 0, "too_close_to_tell": 5}, "mean_difference": 0.133, "mean_absolute_difference_as_percent_of_the_mean_size": 72.7, "mean_absolute_difference_in_changes_between_members_as_percent_of_their_mean_size": 24.3}, "optB88-vdW against r²SCAN+rVV10": {"on_each_member's_sign": {"agree": 3, "disagree": 0, "too_close_to_tell": 3}, "on_each_pair's_order": {"agree": 12, "disagree": 0, "too_close_to_tell": 3}, "mean_difference": -0.113, "mean_absolute_difference_as_percent_of_the_mean_size": 61.8, "mean_absolute_difference_in_changes_between_members_as_percent_of_their_mean_size": 23.8}, "HSE06-D3(BJ) against r²SCAN+rVV10": {"on_each_member's_sign": {"agree": 5, "disagree": 0, "too_close_to_tell": 1}, "on_each_pair's_order": {"agree": 12, "disagree": 0, "too_close_to_tell": 3}, "mean_difference": 0.00833, "mean_absolute_difference_as_percent_of_the_mean_size": 15.5, "mean_absolute_difference_in_changes_between_members_as_percent_of_their_mean_size": 18.1}}}]}